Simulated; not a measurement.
{"material": "Pnma CuSbS₂(100) on I4/mmm Na₂HgO₂(001)", "family": "junctions of semiconductors and insulators", "design": {"substrate": "Na2HgO2", "film": "CuSbS2", "fit": 1}, "method": "One abrupt interface between two stoichiometric slabs in vacuum, at 0 K, with the film strained to the substrate. Indices are on the axes of each space group's standard setting. Each crystal was relaxed beforehand in r²SCAN+rVV10 in VASP. The learned potential PET-MAD ranked its faces and endings, and with D3 chose the arrangement, and but for magnetic metals and some other magnets set the film's thinning and inner displacements and each slab's far face, which DFT holds as they are. r²SCAN+rVV10 in our DFT code (PAW, 480 eV, dipole correction) relaxed up to 6 Å on each side of the interface, and the same atoms of each slab alone, for up to three pairs of endings. The values are those of the pair with the highest work of separation less the cost of its two cuts, which is the potential's less what the bare slabs gain in DFT. Band edges are those of the unstrained bulk crystals in HSE06, plus any spin–orbit shift from r²SCAN in VASP, lined up by the atoms' potentials in each slab's middle, and followed to the interface along any field there.", "check_against_measurements": {"summary": "The valence offsets were compared with published measurements on 103 pairs, whatever face was measured, and the conduction offsets on 40, many of them derived from measured gaps. They were 0.91 and 0.93 eV off (root mean square). Half of the valence offsets were within 0.38 eV, but 19 missed by over 1 eV, and the worst by 3.9 eV. Sorted afterwards, those with a face that is said to be made neutral by a partly filled plane, or with a warning of a field, did no better than predicting no change, and those with a gap of over 6 eV were about 1.2 eV off. The work and the dipole are unchecked. About a fifth of the library was added after this comparison: most of its magnets, ordered alloys and semimetals, every crystal of over 24 atoms, and those with Pr, Nd or a noble gas.", "properties": {"valence offset": {"bar": "missed, with a mean error in a change of 0.92 eV, against a bar of 0.35 and 1.76 for predicting no change", "least_change_taken_as_resolved": "0.95 eV"}, "conduction offset": {"bar": "missed, with a mean error in a change of 0.70 eV, against a bar of 0.35 and 1.42 for predicting no change", "least_change_taken_as_resolved": "0.95 eV"}}}, "known_limit": "Our DFT code often warns that a k-mesh, which is shifted off Γ, lacks the crystal's symmetry. For 107 bulk crystals with that warning, the HSE06 gaps were within 0.1 eV of VASP's. Its effect on the slabs is untested.", "warnings": ["Nothing tests how far the two crystals would react in time, or whether this interface could be grown. Other faces, endings or oxygen contents can give very different values."], "caution": "Some of these results are doubtful; see the notes after them.", "substrate": {"formula": "Na2HgO2", "space_group": "I4/mmm", "lattice_lengths_A": [3.349, 3.349, 13.312], "face": "(001)", "cells_in_the_ending": 1, "outer_planes_before_relaxing": "Na, O at 0.4 Å, Hg at 2.4 Å", "on_the_relaxed_bare_face": "each element's outermost atom lies at a depth of 0.0 Å for Na, 0.3 Å for O and 2.3 Å for Hg", "hse06_gap_eV": 2.79, "r2scan_rvv10_gap_without_spin_orbit_coupling_eV": 1.97, "spin_orbit_coupling_included": true, "bare_ionisation_energy_eV": 4.48, "bare_electron_affinity_eV": 1.69}, "film": {"formula": "CuSbS2", "space_group": "Pnma", "lattice_lengths_A": [6.042, 3.769, 14.415], "face": "(100)", "cells_in_the_ending": 1, "outer_planes_before_relaxing": "S₂, Cu₂Sb₂ at 0.8 Å, S₂ at 1.5 Å", "on_the_relaxed_bare_face": "each element's outermost atom lies at a depth of 0.0 Å for S, 0.4 Å for Sb and 1.1 Å for Cu", "note": "The lattice lengths are the unstrained crystal's, and the bare levels the strained film's.", "hse06_gap_eV": 1.64, "r2scan_rvv10_gap_without_spin_orbit_coupling_eV": 1.0, "spin_orbit_coupling_included": true, "bare_ionisation_energy_eV": 5.52, "bare_electron_affinity_eV": 3.88}, "fit": "2 cells of CuSbS₂(100) on 10 of Na₂HgO₂(001), with [010] along [2-10], in 112.2 Å² and 278 atoms; the film is strained by +3.9% and −0.7% in the plane and −0.2% along its normal", "values": {"valence_offset_eV": 0.69, "conduction_offset_eV": -0.46, "work_of_separation_J_per_m2": 0.39, "shortest_distance_across_A": 2.0, "interface_dipole_eV": 1.73, "alignment": "straddling (type I), with the lower conduction edge in CuSbS₂ and the higher valence edge in CuSbS₂"}, "standard_errors": {}, "definitions": {"valence_offset_eV": "The film's valence edge less the substrate's.", "conduction_offset_eV": "The film's conduction edge less the substrate's.", "work_of_separation_J_per_m2": "The energy to part the interface into two relaxed slabs, with the film still strained.", "shortest_distance_across_A": "The shortest distance between an atom of the substrate and one of the film.", "interface_dipole_eV": "How far joining raises the film's levels against the substrate's, from where a common vacuum level puts them."}, "search": ["the learned potential PET-MAD, with D3's dispersion, relaxed 32 placings, and has a work of separation of 0.48 J/m² for this one", "Na₂HgO₂ ends, before relaxing and in one cell of its face, in Na, O at 0.4 Å, Hg at 2.4 Å", "CuSbS₂ ends, before relaxing and in one cell of its face, in S₂, Cu₂Sb₂ at 0.8 Å, S₂ at 1.5 Å"], "other_endings": [], "bonding": "shortest distance across 2.00 Å (Sb–O, the film's atom first); contacts within 1.17 times their covalent radii and 0.7 Å of both atoms' shortest: Sb–O 0.9 per nm² at 2.00 Å, S–Na 4.5 per nm² at 2.69–2.93 Å, Sb–Na 0.9 per nm² at 3.38 Å", "structure": {"cell_A": [[3.349, 6.698, 0.0], [-13.396, 6.698, 0.0], [0.0, 0.0, 56.0]], "symbols": "Na O Hg O Na Na O Hg O Na Na O Hg O Na Na O Hg O Na Na O Hg O Na Na O Hg O Na Na O Hg O Na Na O Hg O Na Na O Hg O Na Na O Hg O Na Na O Hg O Na Na O Hg O Na Na O Hg O Na Na O Hg O Na Na O Hg O Na Na O Hg O Na Na O Hg O Na Na O Hg O Na Na O Hg O Na Na O Hg O Na Na O Hg O Na Na O Hg O Na Na O Hg O Na Na O Hg O Na Na O Hg O Na Na O Hg O Na Na O Hg O Na Na O Hg O Na Na O Hg O Na Na O Hg O Na S S Sb Cu Cu Sb S S S S Sb Cu Cu Sb S S S S Sb Cu Cu Sb S S S S Sb Cu Cu Sb S S S S Sb Cu Cu Sb S S S S Sb Cu Cu Sb S S S S Sb Cu Cu Sb S S S S Sb Cu Cu Sb S S S S Sb Cu Cu Sb S S S S Sb Cu Cu Sb S S S S Sb Cu Cu Sb S S S S Sb Cu Cu Sb S S S S Sb Cu Cu Sb S S S S Sb Cu Cu Sb S S S S Sb Cu Cu Sb S S S S Sb Cu Cu Sb S S", "substrate_atoms": 150, "positions_from_the_learned_potential_A": [[-8.37, 8.37, 6.54], [-6.69, 10.05, 6.86], [-10.04, 6.7, 8.86], [-10.05, 6.7, 10.84], [-8.37, 8.37, 11.2], [-10.05, 6.7, 13.13], [-8.37, 8.37, 13.5], [-8.37, 8.37, 15.49], [-8.37, 8.37, 17.49], [-10.05, 6.7, 17.86], [-8.37, 8.38, 19.8], [-6.7, 10.06, 20.17], [-10.03, 6.7, 22.15], [-9.99, 6.68, 24.14], [-8.27, 8.34, 24.6], [-8.37, 11.72, 6.54], [-10.04, 6.7, 6.86], [-10.04, 10.05, 8.86], [-10.05, 10.05, 10.84], [-8.37, 11.72, 11.2], [-10.05, 10.05, 13.13], [-8.37, 11.72, 13.5], [-8.37, 11.72, 15.49], [-8.37, 11.72, 17.49], [-10.05, 10.05, 17.86], [-8.36, 11.72, 19.88], [-10.07, 6.71, 20.16], [-10.01, 10.1, 22.2], [-10.01, 10.15, 24.2], [-8.13, 11.59, 24.73], [-5.02, 5.02, 6.54], [-3.34, 6.7, 6.86], [-6.69, 3.35, 8.86], [-3.35, 10.05, 10.84], [-5.02, 5.02, 11.2], [-6.7, 3.35, 13.13], [-5.02, 5.02, 13.5], [-5.02, 5.02, 15.49], [-5.02, 5.02, 17.49], [-6.7, 3.35, 17.86], [-5.03, 5.03, 19.77], [-3.34, 6.7, 20.07], [-6.69, 3.36, 22.16], [-6.67, 3.35, 24.16], [-4.99, 5.02, 24.33], [-5.02, 8.37, 6.54], [-6.69, 3.35, 6.86], [-6.69, 6.7, 8.86], [-6.7, 6.7, 10.84], [-5.02, 8.37, 11.2], [-6.7, 6.7, 13.13], [-5.02, 8.37, 13.5], [-5.02, 8.37, 15.49], [-5.02, 8.37, 17.49], [-6.7, 6.7, 17.86], [-5.02, 8.38, 19.78], [-6.7, 3.35, 20.18], [-6.69, 6.7, 22.15], [-6.66, 6.69, 24.14], [-4.96, 8.37, 24.45], [-8.37, 5.02, 6.54], [-6.69, 6.7, 6.86], [-6.69, 10.05, 8.86], [-6.7, 10.05, 10.84], [-8.37, 5.02, 11.2], [-6.7, 10.05, 13.13], [-8.37, 5.02, 13.5], [-8.37, 5.02, 15.49], [-8.37, 5.02, 17.49], [-6.7, 10.05, 17.86], [-8.37, 5.03, 19.79], [-6.71, 6.71, 20.16], [-6.66, 10.04, 22.16], [-6.61, 10.0, 24.15], [-8.31, 5.02, 24.57], [-1.67, 5.02, 6.54], [0.01, 6.7, 6.86], [-3.34, 3.35, 8.86], [-3.35, 3.35, 10.84], [-1.67, 5.02, 11.2], [-3.35, 3.35, 13.13], [-1.67, 5.02, 13.5], [-1.67, 5.02, 15.49], [-1.67, 5.02, 17.49], [-3.35, 3.35, 17.86], [-1.67, 5.03, 19.74], [0.03, 6.7, 20.1], [-3.34, 3.34, 22.04], [-3.37, 3.35, 24.01], [-1.81, 5.06, 24.53], [-1.67, 8.37, 6.54], [-3.34, 3.35, 6.86], [-3.34, 6.7, 8.86], [-3.35, 6.7, 10.84], [-1.67, 8.37, 11.2], [-3.35, 6.7, 13.13], [-1.67, 8.37, 13.5], [-1.67, 8.37, 15.49], [-1.67, 8.37, 17.49], [-3.35, 6.7, 17.86], [-1.67, 8.37, 19.76], [-3.34, 3.35, 20.07], [-3.33, 6.7, 22.05], [-3.33, 6.72, 24.02], [-1.64, 8.35, 24.43], [-11.71, 8.37, 6.54], [-10.04, 10.05, 6.86], [-13.39, 6.7, 8.86], [3.35, 6.7, 10.84], [-11.72, 8.37, 11.2], [-13.4, 6.7, 13.13], [-11.72, 8.37, 13.5], [-11.72, 8.37, 15.49], [-11.72, 8.37, 17.49], [-13.4, 6.7, 17.86], [-11.69, 8.39, 19.84], [-10.04, 10.07, 20.21], [-13.36, 6.7, 22.77], [-13.13, 6.67, 24.87], [-11.44, 8.34, 24.79], [1.68, 5.02, 6.54], [-13.39, 6.7, 6.86], [0.01, 3.35, 8.86], [-0.0, 3.35, 10.84], [1.67, 5.02, 11.2], [0.0, 3.35, 13.13], [1.67, 5.02, 13.5], [1.67, 5.02, 15.49], [1.67, 5.02, 17.49], [0.0, 3.35, 17.86], [1.67, 5.01, 19.84], [-0.01, 0.04, 20.78], [0.01, 3.14, 21.98], [0.06, 2.75, 23.91], [1.28, 4.53, 24.47], [-1.67, 1.67, 6.54], [0.01, 3.35, 6.86], [0.01, 6.7, 8.86], [-0.0, 6.7, 10.84], [-1.67, 1.67, 11.2], [0.0, 6.7, 13.13], [-1.67, 1.67, 13.5], [-1.67, 1.67, 15.49], [-1.67, 1.67, 17.49], [0.0, 6.7, 17.86], [-1.7, 1.68, 19.8], [-0.0, 3.35, 20.03], [0.08, 6.61, 22.08], [0.17, 6.51, 24.05], [-1.87, 1.77, 24.53], [2.81, 5.66, 49.26], [-8.58, 9.11, 49.46], [-6.32, 10.04, 48.89], [-10.42, 10.16, 48.53], [-2.39, 7.61, 47.88], [-0.57, 3.97, 49.41], [-0.57, 6.36, 47.89], [-4.36, 6.49, 47.95], [-6.46, 9.95, 46.46], [-10.18, 9.75, 46.29], [2.57, 5.45, 45.76], [-8.23, 8.74, 45.63], [-0.74, 6.94, 45.63], [-4.98, 6.9, 45.65], [-2.67, 7.9, 44.89], [-0.58, 4.77, 44.9], [-10.42, 11.88, 43.36], [-8.35, 8.71, 43.36], [-6.04, 9.62, 42.74], [-10.29, 9.71, 42.62], [-2.76, 8.03, 42.63], [-0.18, 4.61, 42.51], [-0.81, 7.04, 41.89], [-4.57, 6.85, 41.88], [-6.46, 9.83, 40.36], [-10.21, 9.66, 40.35], [2.55, 5.38, 39.72], [-8.26, 8.65, 39.61], [-0.73, 6.98, 39.61], [-4.98, 7.06, 39.49], [-2.68, 7.98, 38.87], [-0.6, 4.81, 38.87], [-10.42, 11.88, 37.33], [-8.35, 8.71, 37.33], [-6.04, 9.62, 36.71], [-10.29, 9.71, 36.59], [-2.76, 8.03, 36.6], [-0.18, 4.61, 36.48], [-0.81, 7.04, 35.86], [-4.57, 6.85, 35.85], [-6.46, 9.83, 34.33], [-10.21, 9.66, 34.32], [2.55, 5.38, 33.69], [-8.26, 8.65, 33.58], [-0.73, 6.98, 33.58], [-4.98, 7.06, 33.46], [-2.68, 7.98, 32.84], [-0.6, 4.81, 32.84], [-10.48, 11.87, 31.27], [-8.39, 8.7, 31.31], [-6.1, 9.66, 30.62], [-10.27, 9.71, 30.46], [-2.83, 8.04, 30.59], [-0.22, 4.72, 30.47], [-0.84, 7.09, 29.93], [-4.64, 6.83, 29.86], [-6.65, 9.88, 28.24], [-10.32, 10.05, 28.17], [2.72, 6.13, 26.57], [-8.6, 8.69, 28.27], [-0.5, 6.71, 27.68], [-4.83, 6.9, 27.44], [-2.5, 7.78, 27.01], [-0.33, 4.58, 26.88], [1.14, 2.31, 49.26], [-10.26, 5.76, 49.46], [-7.99, 6.69, 48.89], [-12.09, 6.81, 48.53], [-4.07, 4.26, 47.88], [1.1, 7.32, 49.41], [-2.24, 3.01, 47.89], [-6.04, 3.15, 47.95], [-8.14, 6.6, 46.46], [-11.86, 6.4, 46.29], [0.89, 2.1, 45.76], [-9.9, 5.39, 45.63], [-2.42, 3.59, 45.63], [-6.65, 3.55, 45.65], [-4.34, 4.55, 44.89], [-2.26, 1.42, 44.9], [-12.1, 8.53, 43.36], [-10.02, 5.36, 43.36], [-7.71, 6.28, 42.74], [-11.96, 6.36, 42.62], [-4.44, 4.68, 42.63], [-1.85, 1.26, 42.51], [-2.49, 3.69, 41.89], [-6.24, 3.5, 41.88], [-8.14, 6.49, 40.36], [-11.88, 6.31, 40.35], [0.87, 2.03, 39.72], [-9.94, 5.3, 39.61], [-2.4, 3.63, 39.61], [-6.66, 3.71, 39.49], [-4.35, 4.63, 38.87], [-2.28, 1.46, 38.87], [-12.1, 8.53, 37.33], [-10.02, 5.36, 37.33], [-7.71, 6.28, 36.71], [-11.96, 6.36, 36.59], [-4.44, 4.68, 36.6], [-1.85, 1.26, 36.48], [-2.49, 3.69, 35.86], [-6.24, 3.5, 35.85], [-8.14, 6.49, 34.33], [-11.88, 6.31, 34.32], [0.87, 2.03, 33.69], [-9.94, 5.3, 33.58], [-2.4, 3.63, 33.58], [-6.66, 3.71, 33.46], [-4.35, 4.63, 32.84], [-2.28, 1.46, 32.84], [-12.07, 8.48, 31.3], [-10.12, 5.37, 31.27], [-7.77, 6.26, 30.64], [-12.05, 6.34, 30.33], [-4.51, 4.66, 30.59], [-1.82, 1.3, 30.44], [-2.51, 3.73, 29.93], [-6.31, 3.48, 29.81], [-8.25, 6.5, 28.24], [-12.02, 6.69, 28.0], [0.73, 2.71, 28.26], [-10.23, 5.4, 28.15], [-2.26, 3.68, 27.64], [-6.5, 3.49, 27.36], [-4.23, 4.51, 26.91], [-2.06, 1.36, 27.18]], "relaxed_positions_A": [[-8.37, 8.37, 6.54], [-6.69, 10.05, 6.86], [-10.04, 6.7, 8.86], [-10.05, 6.7, 10.84], [-8.37, 8.37, 11.2], [-10.05, 6.7, 13.13], [-8.37, 8.37, 13.5], [-8.37, 8.37, 15.49], [-8.37, 8.37, 17.49], [-10.05, 6.7, 17.86], [-8.37, 8.38, 19.81], [-6.71, 10.06, 20.19], [-10.05, 6.7, 22.15], [-10.0, 6.68, 24.13], [-8.28, 8.35, 24.58], [-8.37, 11.72, 6.54], [-10.04, 6.7, 6.86], [-10.04, 10.05, 8.86], [-10.05, 10.05, 10.84], [-8.37, 11.72, 11.2], [-10.05, 10.05, 13.13], [-8.37, 11.72, 13.5], [-8.37, 11.72, 15.49], [-8.37, 11.72, 17.49], [-10.05, 10.05, 17.86], [-8.37, 11.72, 19.9], [-10.08, 6.71, 20.17], [-10.02, 10.1, 22.2], [-10.01, 10.16, 24.19], [-8.13, 11.59, 24.75], [-5.02, 5.02, 6.54], [-3.34, 6.7, 6.86], [-6.69, 3.35, 8.86], [-3.35, 10.05, 10.84], [-5.02, 5.02, 11.2], [-6.7, 3.35, 13.13], [-5.02, 5.02, 13.5], [-5.02, 5.02, 15.49], [-5.02, 5.02, 17.49], [-6.7, 3.35, 17.86], [-5.03, 5.03, 19.78], [-3.35, 6.69, 20.08], [-6.69, 3.35, 22.16], [-6.67, 3.36, 24.14], [-5.0, 5.03, 24.34], [-5.02, 8.37, 6.54], [-6.69, 3.35, 6.86], [-6.69, 6.7, 8.86], [-6.7, 6.7, 10.84], [-5.02, 8.37, 11.2], [-6.7, 6.7, 13.13], [-5.02, 8.37, 13.5], [-5.02, 8.37, 15.49], [-5.02, 8.37, 17.49], [-6.7, 6.7, 17.86], [-5.03, 8.38, 19.79], [-6.7, 3.35, 20.18], [-6.7, 6.7, 22.15], [-6.66, 6.7, 24.13], [-4.96, 8.37, 24.46], [-8.37, 5.02, 6.54], [-6.69, 6.7, 6.86], [-6.69, 10.05, 8.86], [-6.7, 10.05, 10.84], [-8.37, 5.02, 11.2], [-6.7, 10.05, 13.13], [-8.37, 5.02, 13.5], [-8.37, 5.02, 15.49], [-8.37, 5.02, 17.49], [-6.7, 10.05, 17.86], [-8.38, 5.03, 19.8], [-6.71, 6.71, 20.17], [-6.67, 10.04, 22.17], [-6.62, 10.01, 24.15], [-8.3, 5.02, 24.56], [-1.67, 5.02, 6.54], [0.01, 6.7, 6.86], [-3.34, 3.35, 8.86], [-3.35, 3.35, 10.84], [-1.67, 5.02, 11.2], [-3.35, 3.35, 13.13], [-1.67, 5.02, 13.5], [-1.67, 5.02, 15.49], [-1.67, 5.02, 17.49], [-3.35, 3.35, 17.86], [-1.67, 5.02, 19.75], [0.02, 6.69, 20.1], [-3.35, 3.34, 22.04], [-3.37, 3.36, 24.0], [-1.81, 5.06, 24.53], [-1.67, 8.37, 6.54], [-3.34, 3.35, 6.86], [-3.34, 6.7, 8.86], [-3.35, 6.7, 10.84], [-1.67, 8.37, 11.2], [-3.35, 6.7, 13.13], [-1.67, 8.37, 13.5], [-1.67, 8.37, 15.49], [-1.67, 8.37, 17.49], [-3.35, 6.7, 17.86], [-1.68, 8.37, 19.77], [-3.35, 3.34, 20.07], [-3.33, 6.7, 22.05], [-3.32, 6.72, 24.02], [-1.64, 8.35, 24.43], [-11.71, 8.37, 6.54], [-10.04, 10.05, 6.86], [-13.39, 6.7, 8.86], [3.35, 6.7, 10.84], [-11.72, 8.37, 11.2], [-13.4, 6.7, 13.13], [-11.72, 8.37, 13.5], [-11.72, 8.37, 15.49], [-11.72, 8.37, 17.49], [-13.4, 6.7, 17.86], [-11.69, 8.38, 19.85], [-10.05, 10.07, 20.21], [-13.36, 6.67, 22.84], [-13.11, 6.67, 24.92], [-11.44, 8.35, 24.8], [1.68, 5.02, 6.54], [-13.39, 6.7, 6.86], [0.01, 3.35, 8.86], [-0.0, 3.35, 10.84], [1.67, 5.02, 11.2], [0.0, 3.35, 13.13], [1.67, 5.02, 13.5], [1.67, 5.02, 15.49], [1.67, 5.02, 17.49], [0.0, 3.35, 17.86], [1.67, 5.01, 19.86], [-0.03, 0.01, 20.85], [0.01, 3.12, 21.99], [0.06, 2.77, 23.92], [1.28, 4.55, 24.49], [-1.67, 1.67, 6.54], [0.01, 3.35, 6.86], [0.01, 6.7, 8.86], [-0.0, 6.7, 10.84], [-1.67, 1.67, 11.2], [0.0, 6.7, 13.13], [-1.67, 1.67, 13.5], [-1.67, 1.67, 15.49], [-1.67, 1.67, 17.49], [0.0, 6.7, 17.86], [-1.7, 1.67, 19.81], [-0.0, 3.34, 20.04], [0.09, 6.61, 22.06], [0.18, 6.52, 24.03], [-1.87, 1.77, 24.54], [2.8, 5.65, 49.34], [-8.59, 9.1, 49.54], [-6.33, 10.03, 48.98], [-10.42, 10.15, 48.62], [-2.4, 7.6, 47.97], [-0.58, 3.96, 49.5], [-0.57, 6.35, 47.97], [-4.37, 6.48, 48.04], [-6.47, 9.94, 46.54], [-10.19, 9.74, 46.38], [2.56, 5.44, 45.84], [-8.23, 8.73, 45.72], [-0.75, 6.93, 45.71], [-4.98, 6.89, 45.74], [-2.67, 7.88, 44.97], [-0.59, 4.76, 44.99], [-10.43, 11.87, 43.45], [-8.35, 8.7, 43.45], [-6.04, 9.61, 42.83], [-10.29, 9.7, 42.71], [-2.77, 8.02, 42.71], [-0.18, 4.6, 42.6], [-0.82, 7.03, 41.98], [-4.57, 6.84, 41.97], [-6.47, 9.82, 40.44], [-10.22, 9.65, 40.43], [2.54, 5.37, 39.81], [-8.27, 8.64, 39.7], [-0.73, 6.97, 39.7], [-4.99, 7.05, 39.58], [-2.68, 7.97, 38.96], [-0.61, 4.8, 38.95], [-10.43, 11.87, 37.42], [-8.35, 8.7, 37.42], [-6.04, 9.61, 36.8], [-10.29, 9.7, 36.68], [-2.77, 8.02, 36.68], [-0.18, 4.6, 36.57], [-0.82, 7.03, 35.94], [-4.57, 6.84, 35.94], [-6.47, 9.82, 34.41], [-10.22, 9.65, 34.4], [2.54, 5.37, 33.78], [-8.27, 8.64, 33.66], [-0.73, 6.97, 33.67], [-4.99, 7.05, 33.55], [-2.68, 7.97, 32.93], [-0.61, 4.8, 32.92], [-10.49, 11.86, 31.34], [-8.38, 8.69, 31.39], [-6.09, 9.65, 30.67], [-10.29, 9.66, 30.53], [-2.79, 8.0, 30.66], [-0.19, 4.65, 30.57], [-0.81, 7.03, 29.98], [-4.63, 6.82, 29.92], [-6.65, 9.87, 28.31], [-10.32, 10.08, 28.25], [2.75, 6.12, 26.62], [-8.63, 8.69, 28.31], [-0.51, 6.8, 27.72], [-4.84, 6.91, 27.51], [-2.5, 7.81, 27.05], [-0.37, 4.65, 26.92], [1.13, 2.3, 49.34], [-10.26, 5.75, 49.54], [-8.0, 6.68, 48.98], [-12.1, 6.8, 48.62], [-4.07, 4.25, 47.97], [1.1, 7.31, 49.5], [-2.25, 3.0, 47.97], [-6.04, 3.13, 48.04], [-8.14, 6.59, 46.54], [-11.86, 6.39, 46.38], [0.89, 2.09, 45.84], [-9.91, 5.38, 45.72], [-2.42, 3.58, 45.71], [-6.66, 3.54, 45.74], [-4.35, 4.54, 44.97], [-2.26, 1.41, 44.99], [-12.1, 8.52, 43.45], [-10.03, 5.35, 43.45], [-7.72, 6.26, 42.83], [-11.97, 6.35, 42.71], [-4.44, 4.67, 42.71], [-1.86, 1.25, 42.6], [-2.49, 3.68, 41.98], [-6.25, 3.49, 41.97], [-8.14, 6.47, 40.44], [-11.89, 6.3, 40.43], [0.87, 2.02, 39.81], [-9.94, 5.29, 39.7], [-2.41, 3.62, 39.7], [-6.66, 3.7, 39.58], [-4.36, 4.62, 38.96], [-2.28, 1.45, 38.95], [-12.1, 8.52, 37.42], [-10.03, 5.35, 37.42], [-7.72, 6.26, 36.8], [-11.97, 6.35, 36.68], [-4.44, 4.67, 36.68], [-1.86, 1.25, 36.57], [-2.49, 3.68, 35.94], [-6.25, 3.49, 35.94], [-8.14, 6.47, 34.41], [-11.89, 6.3, 34.4], [0.87, 2.02, 33.78], [-9.94, 5.29, 33.66], [-2.41, 3.62, 33.67], [-6.66, 3.7, 33.55], [-4.36, 4.62, 32.93], [-2.28, 1.45, 32.92], [-12.12, 8.49, 31.39], [-10.1, 5.37, 31.35], [-7.75, 6.26, 30.71], [-12.03, 6.34, 30.42], [-4.47, 4.65, 30.66], [-1.81, 1.26, 30.54], [-2.5, 3.69, 30.01], [-6.3, 3.47, 29.89], [-8.22, 6.49, 28.33], [-12.01, 6.68, 28.07], [0.71, 2.76, 28.23], [-10.22, 5.41, 28.19], [-2.29, 3.73, 27.73], [-6.52, 3.51, 27.46], [-4.24, 4.52, 26.95], [-2.02, 1.37, 27.2]], "largest_force_eV_per_A": 0.02}, "notes_on_the_results": {"warnings": ["Alone, the slab of CuSbS₂ has states deep in its gap, as a face that isn't fully reconstructed does. Its bare levels, the dipole and the work may therefore be far from a real surface's, and so may the line-up where the crystals hardly bond.", "The joined cell has rearranged, moving an atom of Sb in CuSbS₂ by 1.4 Å, and another search could end elsewhere."]}, "run_times": ["structure search with the learned potential PET-MAD and D3 (278 atoms): 561 s on 16 vCPUs (AMD EPYC).", "r²SCAN+rVV10 potentials and edges of a bulk crystal in our DFT code, 2 runs (5 to 16 atoms): 4 to 7 s each on 16 vCPUs (AMD EPYC).", "HSE06 band edges of a bulk crystal in our DFT code, 2 runs (5 to 16 atoms): 7 to 11 s each on 16 vCPUs (AMD EPYC).", "r²SCAN+rVV10 relaxation of a slab in our DFT code, 3 runs (128 to 278 atoms): 124 to 1,240 s each on 16 vCPUs (AMD EPYC, Intel Xeon).", "r²SCAN+rVV10 single point of a slab in our DFT code (278 atoms): 529 s on 60 vCPUs (Intel Xeon).", "r²SCAN+rVV10 single point of a slab in our DFT code, 2 runs (128 to 150 atoms): 111 to 184 s each on 16 vCPUs (AMD EPYC, Intel Xeon)."]}